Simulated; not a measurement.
{"formula": "VNiIr2", "space_group": "R-3m", "property": "plasma frequency and Fermi velocity", "method": {"name": "r²SCAN", "program": "The DFT code and BoltzTraP2 26.3.1", "known_error": "In our tests on 28 metals, its plasma frequencies missed the measured ones by 13% in the median and were mostly too high, most of all in the magnets Fe and FeSn, at 1.7 and 2.6 times the measured."}, "notes": ["BoltzTraP2 interpolated the bands from 423 irreducible k-points. The sums over the Fermi surface are at 300 K, without spin–orbit coupling. The plasma frequency is Drude's, unscreened. All electrons are taken to have one mean free path λ, which isn't calculated. Correlations that make electrons heavier are left out.", "These are the figures of the magnetic order that is given, and can change much with that order."], "caution": "The crystal's structure or ground state is in some doubt; see the notes after the results.", "structure": {"cell": {"a": 5.357, "c": 18.909}, "sites": [["V", "3a", 0, 0, 0], ["V", "6c", 0, 0, 0.218], ["Ni", "9e", 0.5, 0, 0], ["Ir", "18h", 0.1652, 0.8348, 0.5589]], "relaxed_in": "r²SCAN", "starting_structure": "a guess, made by putting other elements into another crystal's structure, and relaxing or resizing it with learned potentials"}, "values": {"plasma_frequency_eV": 3.41, "rms_fermi_velocity_1e5_m_per_s": 3.18, "resistivity_times_mean_free_path_1e-16_ohm_m2": 15.4, "lowest_plasma_frequency_eV": 3.31, "highest_plasma_frequency_eV": 3.61, "resistivity_times_mean_free_path_along_best_axis_1e-16_ohm_m2": 13.3, "resistivity_times_mean_free_path_along_worst_axis_1e-16_ohm_m2": 16.7, "spin_polarisation_of_current_percent": 10}, "ground_state": {"method": "r²SCAN", "program": "dft", "energy_above_hull_meV_per_atom": 14, "magnetic_order": "ferromagnetic", "kind_of_order_is_decided_in_this_method": false}, "notes_on_the_results": {"notes": ["The plasma frequency is 3.31 eV in the ab plane and 3.61 along c, with a root mean square of 3.41.", "The resistivity times λ is 16.7 × 10⁻¹⁶ Ω m² in the ab plane and 13.3 along c, with a harmonic mean of 15.4.", "The mean plasma frequency is 2.53 eV for the majority spin and 2.29 eV for the minority spin, which add in squares. In these sums the two spins have 0.24 and 0.33 states per eV and atom, with root-mean-square velocities of 3.62 and 2.81 × 10⁵ m/s. With one relaxation time, the current's spin polarisation is 10%, in favour of the majority spin.", "The remaining notes are on the crystal's structure and ground state.", "The magnetic order is undecided, since the lowest states are too close to rank with confidence. DFT often gives a metal weak moments that the real one lacks, so this one's may not be real."]}, "run_times": {"this_property": ["r²SCAN single point with band energies, 5 runs (12 atoms, 784 k-points, spin-polarised): from 25 s to 38 s (both of those: bands at 320 k-points) on 16 vCPUs, summing to 2.8 min.", "BoltzTraP2, band interpolation and Boltzmann transport, 3 runs (12 atoms): from 8 s (20 bands, 165 irreducible k-points) to 13 s (21 bands, 423 irreducible k-points) on 4 vCPUs (AMD EPYC), summing to 30 s.", "Together these used 46 vCPU-minutes."]}}